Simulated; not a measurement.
{"formula": "Sr3GdSb3", "space_group": "Cc", "property": "magnetic ordering temperature, exchange couplings and magnons", "method": {"name": "r²SCAN+rVV10 fit to collinear orders' energies, with a classical Monte Carlo", "program": "The DFT code and UppASD 6.0.2", "known_error": "Our tests had too few crystals with such spins to give its error."}, "notes": ["These values belong to the calculated collinear order, which may well not be the real one, and another order would have others.", "The couplings are from the energies of collinear orders, with the relaxed crystal held. 16 runs were made, in cells of up to 28 atoms. The k-meshes have 24 to 45 points.", "The magnons are from linear spin-wave theory without anisotropy.", "The Curie–Weiss temperature is much rougher than an ordering temperature, and can have the wrong sign where couplings compete.", "A coupling's neighbours are the number of such pairs that an atom of its first site has, on average.", "With the same couplings, quantum spins S would have mean-field and Curie–Weiss temperatures (S + 1)/S times as large as these classical ones.", "The model leaves out the spins' dipolar energy, which matters where they order at a few kelvin.", "The values leave out spin–orbit coupling.", "The remaining notes are on the crystal's structure and ground state.", "Without spin–orbit coupling, a narrow gap in r²SCAN+rVV10 of a compound of Sb, Te, Hg or Tl can be too wide as well as too narrow.", "With spin–orbit coupling a gap in r²SCAN+rVV10 is usually too narrow, so it needn't be nearer the real one than the gap without.", "r²SCAN+rVV10 can choose the wrong magnetic order, or give one to a crystal that really has none."], "caution": "Some of these results are doubtful; see the notes after them.", "structure": {"cell": {"a": 9.779, "b": 13.711, "c": 8.469, "beta": 124.89}, "sites": [["Sr", "4a", 0, 0.0005, 0], ["Sr", "4a", 0.1027, 0.2484, 0.2142], ["Sr", "4a", 0.3127, 0.181, 0.8472], ["Gd", "4a", 0.0655, 0.429, 0.8516], ["Sb", "4a", 0.2353, 0.3851, 0.6016], ["Sb", "4a", 0.3259, 0.0585, 0.4872], ["Sb", "4a", 0.4267, 0.3091, 0.2232]], "relaxed_in": "r²SCAN+rVV10", "starting_structure": "a guess, made by putting other elements into another crystal's structure, and relaxing or resizing it with learned potentials"}, "values": {"neel_temperature_K": 2.3, "mean_field_temperature_K": 4.6, "curie_weiss_temperature_K": -4.6, "model_keeps_the_order": true, "magnon_bandwidth_meV": 0.34, "fastest_magnon_speed_km_per_s": 0.2, "slowest_magnon_speed_km_per_s": 0.09, "mean_spins_with_what_they_induce_μB": {"Gd": 7.0}, "chief_couplings": [{"pair": "Gd–Gd", "distance_Å": 4.66, "neighbours": 2, "spins": "opposed", "J_meV": -0.11}, {"pair": "Gd–Gd", "distance_Å": 6.5, "neighbours": 2, "spins": "opposed", "J_meV": -0.49}]}, "ground_state": {"method": "r²SCAN+rVV10", "program": "dft", "energy_above_hull_meV_per_atom": 0, "magnetic_order": "antiferromagnetic"}, "notes_on_the_results": {"notes": ["They are fitted to E = −Σ J e·e over pairs of unit vectors, so a positive J favours parallel spins. There are 7 couplings, out to 8.5 Å, which take in those of longer bonds. Of the couplings, 5 are too small to tell from none, and taken as none. The fit misses the energies by 0.07 meV per spin, where those energies span 1.3 meV per spin. So large a misfit could hide weak couplings that matter, so the results are rough.", "All of one atom's couplings add up to: Gd +1.20 meV. In such a sum each counts as positive where it favours this order. In the model, parallel spins lie 1.2 meV per spin above this order, with the structure held.", "In the model this order is stable against every small turn, so no spiral, canting or other order lies lower."]}, "run_times": {"this_property": ["r²SCAN+rVV10 single point, 16 runs (spin-polarised): from 16 s (14 atoms, 45 k-points) to 1.9 min (28 atoms, 24 k-points) on 16 vCPUs, summing to 15 min.", "UppASD, classical Heisenberg Monte Carlo temperature scan with the model's ground state and spin waves (2 spins and 4 couplings per cell, supercells of some thousands of spins): 20 s on 16 vCPUs (AMD EPYC).", "Together these used 4.0 vCPU-hours."]}}